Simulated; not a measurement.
{"film": "amorphous In–Sn–Zn oxide (In:Sn:Zn = 4:1:1)", "defect": "an oxygen vacancy", "series": "Oxygen vacancies in amorphous In–Sn–Zn oxide (In:Sn:Zn = 4:1:1), from site to site", "method": "Plane-wave PAW DFT in our DFT code, at the one k-point (¼, ¼, ¼) and at the film's own fixed lattice. r²SCAN found the structures, with the middle of a smooth cutoff at 330 eV in the searches and then at 540 eV. HSE06, DD-PBE0 and HISS are single points at those structures, at 510 eV. DD-PBE0 has 1/ε∞ = 0.248 of exact exchange, by the film's calculated ε∞, and HISS is a double range-separated hybrid. An even number of electrons was relaxed without spin, and then tested for a lower magnetic state in r²SCAN, but in the hybrids only at saddles with a narrow gap. \"HSE06, relaxed\" is no single point, but has each structure converged again in HSE06. At each charge DFT relaxed starting structures about the site, and for a full shell that stayed there a learned potential proposed more. The lowest form at the site was taken, which needn't be the lowest in the cell. Where hops were searched, it then settled, step by step, into any lower minimum that it reaches with its electrons kept, either over less than 0.2 eV or, if that minimum is no hop away, by a way no higher than its lowest hop. Values are for the settled form unless they say otherwise. A vacancy lies at that O site of the perfect film which is left over when all O are matched to those by the least movement, so it can move while trapped electrons stay on some of the same metals. An ionised one often settles at another site, and its main level then includes that move. Annealing, which wasn't done, would let an ionised one find lower sites and the glass close up further about it, and so raise its levels. Where no other start held two electrons, some moved metals or an O by 1 to 3 Å to make room for them, and how fast such a form arises is unknown. A hop moves an O or H by over 1.5 Å to another site, or changes what an H is bonded to. It keeps any trapped electrons at every minimum and saddle on its way, and in r²SCAN has a barrier back of at least 0.15 eV. Its barrier is r²SCAN's highest saddle over the start, with no zero-point energy or correction for images. Where it has several, those within 0.1 eV of that one were tested too, and some lower ones, as where its prefactor is large. Its rate adds the waiting time over any of them that lengthens the wait by a quarter or more in some method. An untested one may still be the slowest. A rate is along that one way, and counts no time in any minimum but the start. A hop's end may fall further. A single hop may be undone, so these aren't the activation energies of diffusion. Climbing-image nudged elastic bands (NEBs) ran towards the likeliest neighbouring minima. A saddle was sought at each hump, and any that converged was relaxed down both sides, until saddles, or NEBs with no hump, joined the two ends, or a few rounds had run. The lowest hops found are given, with each sort of end in turn. Rates are from harmonic transition-state theory with quantum modes and no thermal expansion, times Skodje and Truhlar's tunnelling factor for a parabolic barrier. A prefactor is one saddle's rate divided by exp(−barrier/kT), so it includes the zero-point energy, which the barrier leaves out. Every method's rate has r²SCAN's prefactor, in which any other mode within 15 cm⁻¹ of zero counts as 15. The modes are the whole cell's, at the lower cutoff. Structures and charges are r²SCAN's. A metal counts as bonded to O and to H within 2.65 and 2.45 Å for In, 2.6 and 2.35 Å for Sn and 2.5 and 2.25 Å for Zn. A bond to O is broken or made if it passes that by 0.15 Å on both sides. Coordinates are in Å from the O, the vacant site, the H or the middle of two H.", "film's_making": "The film is modelled by 6 cubic and periodic cells of 150 atoms, with no surface and no hydrogen of their own. They're fully oxidised (In at +3, Sn at +4, Zn at +2), so no cation dopes them, and they have no carriers. A learned potential cooled each from a melt, at 30 K/ps from 1,900 to 700 K, at no pressure. Its cations began mixed at random, and cells so small can't show whether they would separate. r²SCAN relaxed the cells to zero pressure, though a cube keeps a shear stress, mostly of 1 to 2 GPa, and aged them: it put a vacancy (neutral, and +2) or a proton at each O, or a hydride beside each metal atom, relaxed, undid that and relaxed again, and kept forms that were over 0.04 eV lower with no O–O or metal–metal bond. A wider search can still find lower ones. A sputtered or ALD film isn't made so, and its structure may differ.", "known_errors": "A random sample of defects was repeated, across some tens of amorphous oxides of In or Sn with various other cations. At the same structures, 55 r²SCAN barriers differed in VASP by 0.04 eV (root mean square; 5% of their mean). Against the RPA at the same structures, 227 barriers differed by 14% of their mean in r²SCAN, 8% in HSE06, 7% in DD-PBE0 and 18% in HISS (root mean squares). On average r²SCAN's were 7% lower, and HISS's 7% higher. The following tests are of the same methods in amorphous In–Ga–Zn oxides, and not in this film. At 34 sites r²SCAN's search was repeated with twice the effort and another seed. Of their 50 lowest barriers, 37 stayed within 0.05 eV. The rest moved by a median of 24%, and three several-fold, mostly as the defect began in another form. At the full cutoff and with opposite finite differences, 12 hops' r²SCAN prefactors moved by 0.08 of a decade (root mean square; 20%), but the harmonic approximation itself wasn't tested. Converged again in cells eight times as large, in r²SCAN at the lower cutoff, 61 barriers moved by 0.10 eV (root mean square; 12% of their mean), and most where the defect rearranges the film widely. Nine more had saddles whose filled level lay over r²SCAN's conduction edge or within 0.3 eV of it, and at least four of those ionised. Even with their electrons kept at the defect, the nine fell by 25% on average (17% in HSE06 at those structures), and two by over 75%. ", "lab_check": "Nothing that this method gives for defects in this film has been checked against measurements. Against six measured amorphous oxides with Sn or Mg, HSE06's gaps were on average 31% too narrow, and HISS's and DD-PBE0's 12 and 15% off (root mean squares). What follows is of the same method in oxides of In, Ga and Zn alone. We found no measured barrier or rate that is known to be this defect's, so these values are unchecked. Models of films' anneals and transistors' drift that were built on like calculations have missed their tests against measurements.", "cell": {"atoms": "In40 Sn10 Zn10 O90", "side_Å": 12.52, "film's_density_g/cm³": 6.72}, "site": "cell 1, site 94 (In4), an O that was chosen at random, apart from its cell's others", "charges": [{"charge": "+2", "start": {"vacant_O_site_in_the_perfect_film": {"its_metals_(and_how_many_O_each_has)": "In at 2.11 Å (5 O), In at 2.14 Å (6 O), In at 2.20 Å (5 O), In at 2.29 Å (6 O)", "Bader_charge_e": -1.3, "electron's_potential_energy_over_the_mean_at_O_eV": -0.25}}, "search": "13 relaxations at neighbouring places, 15 NEBs and 13 saddles", "hops": [{"hop": "the vacancy moves", "saddles_on_the_way": 2, "film's_change": {"furthest_move": "O by 3.09 Å", "move_over_0.5_Å": "4 O, 3 In and 1 Zn", "bonds_broken": "6 In–O and 1 Zn–O", "bonds_made": "5 In–O and 1 Zn–O"}, "saddle": {"its_unstable_mode_moves_most": "O", "moving_O's_metals": "In at 2.01 Å (5 O), In at 2.07 Å (6 O)", "atoms_within_3.5_Å_of_the_moving_O_xyz": "O 0.00 0.00 0.00; In -1.35 0.71 1.31; In 1.90 -0.34 -0.75; Zn -2.24 -0.84 -1.27; O -2.48 1.12 -0.53; O 0.80 -1.17 -2.41; O -0.82 -0.44 2.88; O 2.76 0.34 1.21; O 2.18 1.78 -1.27; O -1.64 -2.60 -0.96; In 0.35 -2.94 -1.32; In -1.46 2.69 -1.44; In 2.37 2.30 0.84; In -0.48 -2.39 2.43", "imaginary_wavenumber_cm⁻¹": 114}, "end": {"metals_about_the_emptied_site": "In4"}, "end_over_the_start_eV": {"r²SCAN": -1.63, "HSE06": -1.59, "DD-PBE0": -1.59, "HISS": -1.54, "HSE06, relaxed": -1.59}, "barrier_eV": {"r²SCAN": 0.35, "HSE06": 0.33, "DD-PBE0": 0.34, "HISS": 0.32, "HSE06, relaxed": 0.33}, "barrier's_range_across_methods": {"eV": 0.03, "percent_of_their_mean": 10}, "zero-point_change_eV": -0.02, "other_saddles_that_slow_it": [{"over_r²SCAN's_highest_eV": {"r²SCAN": -0.12, "HSE06": -0.06, "DD-PBE0": -0.06, "HISS": 0.01}, "imaginary_wavenumber_cm⁻¹": 63, "zero-point_change_eV": -0.03, "prefactor_THz": {"100 °C": 11.0, "250 °C": 10.0, "400 °C": 9.9}}], "rates": {"100 °C": {"prefactor_THz": 27.0, "log10_of_the_rate_per_second": {"r²SCAN": 8.6, "HSE06": 8.8, "DD-PBE0": 8.7, "HISS": 8.4, "HSE06, relaxed": 8.9}, "range_in_decades": 0.4}, "250 °C": {"prefactor_THz": 26.0, "log10_of_the_rate_per_second": {"r²SCAN": 9.9, "HSE06": 10.0, "DD-PBE0": 9.9, "HISS": 9.7, "HSE06, relaxed": 10.0}, "range_in_decades": 0.3}, "400 °C": {"prefactor_THz": 26.0, "log10_of_the_rate_per_second": {"r²SCAN": 10.7, "HSE06": 10.6, "DD-PBE0": 10.6, "HISS": 10.4, "HSE06, relaxed": 10.7}, "range_in_decades": 0.3}}, "notes": ["Its rates count the other saddle given too, while the barrier and the prefactor beside them are those of r²SCAN's highest alone. A height over it is from single points at both saddles, as the search left them, with spin tested only at a narrow gap. Relaxed HSE06 takes HSE06's."]}, {"hop": "the vacancy moves", "saddles_on_the_way": 2, "film's_change": {"furthest_move": "O by 2.82 Å", "move_over_0.5_Å": "2 O and 2 In", "bonds_broken": "6 In–O", "bonds_made": "4 In–O and 2 Sn–O"}, "saddle": {"its_unstable_mode_moves_most": "O", "moving_O's_metals": "In at 2.02 Å (4 O), In at 2.19 Å (6 O), In at 2.49 Å (5 O)", "atoms_within_3.5_Å_of_the_moving_O_xyz": "O 0.00 0.00 0.00; In 1.66 -1.10 -0.32; In -1.64 0.66 1.29; In 1.48 1.94 0.48; O -0.37 2.38 1.38; In -1.92 -0.61 -2.03; O -2.67 0.92 -0.67; O -1.85 -1.25 1.93; O 2.98 0.50 -0.13; O 1.48 2.38 -1.51; O 1.64 -1.82 -2.30; In -1.83 -2.80 0.59; O -1.21 1.30 -2.98", "imaginary_wavenumber_cm⁻¹": 136}, "end": {"metals_about_the_emptied_site": "In4"}, "end_over_the_start_eV": {"r²SCAN": -0.3, "HSE06": -0.19, "DD-PBE0": -0.18, "HISS": 0.01, "HSE06, relaxed": -0.18}, "barrier_eV": {"r²SCAN": 0.55, "HSE06": 0.64, "DD-PBE0": 0.64, "HISS": 0.83, "HSE06, relaxed": 0.64}, "barrier's_range_across_methods": {"eV": 0.28, "percent_of_their_mean": 42}, "zero-point_change_eV": -0.04, "rates": {"100 °C": {"prefactor_THz": 31.0, "log10_of_the_rate_per_second": {"r²SCAN": 6.1, "HSE06": 4.9, "DD-PBE0": 4.8, "HISS": 2.3, "HSE06, relaxed": 4.9}, "range_in_decades": 3.8}, "250 °C": {"prefactor_THz": 26.0, "log10_of_the_rate_per_second": {"r²SCAN": 8.1, "HSE06": 7.3, "DD-PBE0": 7.2, "HISS": 5.4, "HSE06, relaxed": 7.3}, "range_in_decades": 2.7}, "400 °C": {"prefactor_THz": 24.0, "log10_of_the_rate_per_second": {"r²SCAN": 9.3, "HSE06": 8.6, "DD-PBE0": 8.6, "HISS": 7.2, "HSE06, relaxed": 8.6}, "range_in_decades": 2.1}}}, {"hop": "the vacancy moves", "saddles_on_the_way": 2, "film's_change": {"furthest_move": "O by 1.93 Å", "move_over_0.5_Å": "2 O, 2 In and 1 Zn", "bonds_broken": "4 In–O and 1 Zn–O", "bonds_made": "6 In–O and 1 Zn–O"}, "saddle": {"its_unstable_mode_moves_most": "O", "moving_O's_metals": "In at 1.98 Å (5 O), In at 2.00 Å (5 O)", "atoms_within_3.5_Å_of_the_moving_O_xyz": "O 0.00 0.00 0.00; In -0.36 1.94 0.22; In -0.56 -1.81 -0.65; O 2.34 1.44 0.54; In -2.46 -0.21 1.60; O -0.13 -2.72 1.11; O -1.26 2.00 -1.83; O -2.53 1.70 0.86; In 3.06 0.09 -0.84; O -1.62 -1.28 -2.46; O -2.84 -1.57 0.01; In -0.68 0.44 -3.22; O -0.54 2.48 2.35", "imaginary_wavenumber_cm⁻¹": 195}, "end": {"metals_about_the_emptied_site": "In3"}, "end_over_the_start_eV": {"r²SCAN": -0.88, "HSE06": -0.68, "DD-PBE0": -0.69, "HISS": -0.48, "HSE06, relaxed": -0.69}, "barrier_eV": {"r²SCAN": 0.77, "HSE06": 0.8, "DD-PBE0": 0.8, "HISS": 0.84, "HSE06, relaxed": 0.78}, "barrier's_range_across_methods": {"eV": 0.07, "percent_of_their_mean": 9}, "zero-point_change_eV": -0.03, "rates": {"100 °C": {"prefactor_THz": 28.0, "log10_of_the_rate_per_second": {"r²SCAN": 3.1, "HSE06": 2.7, "DD-PBE0": 2.6, "HISS": 2.1, "HSE06, relaxed": 2.8}, "range_in_decades": 0.9}, "250 °C": {"prefactor_THz": 26.0, "log10_of_the_rate_per_second": {"r²SCAN": 6.0, "HSE06": 5.7, "DD-PBE0": 5.7, "HISS": 5.4, "HSE06, relaxed": 5.9}, "range_in_decades": 0.7}, "400 °C": {"prefactor_THz": 26.0, "log10_of_the_rate_per_second": {"r²SCAN": 7.7, "HSE06": 7.4, "DD-PBE0": 7.4, "HISS": 7.1, "HSE06, relaxed": 7.5}, "range_in_decades": 0.5}}}]}, {"charge": "0", "start": {"vacant_O_site_in_the_perfect_film": {"its_metals_(and_how_many_O_each_has)": "In at 2.11 Å (5 O), In at 2.14 Å (6 O), In at 2.20 Å (5 O), In at 2.29 Å (6 O)", "Bader_charge_e": -1.3, "electron's_potential_energy_over_the_mean_at_O_eV": -0.25}, "trapped_electrons": {"of_the_highest_filled_level": "In with 4 O has 15% (and gains 0.48 e), In with 4 O has 13% (and gains 0.47 e)", "closest_of_those_metals": "In–In at 3.06 Å, against 3.65 in the perfect film"}}, "search": "14 relaxations at neighbouring places, 13 NEBs and 12 saddles", "ionising": "It can give electrons to the conduction band. In r²SCAN the lowest such way found has its top 0.21 eV over the start. That is only an upper bound, and has no rate, since the band lies well over its true edge at this k-point.", "hops": "None with a converged saddle and its electrons trapped all the way was found within about 3.5 eV, which doesn't show that there is none.", "notes": ["The search went on past any minimum in which its electrons stayed on the same two metals, or in the same lone pair of a Sn, Sb or Ge, and counted that as its own site."]}], "note_on_the_runs": "A run of rough relaxations has up to four, with the time of all and the steps of the longest.", "run_times": ["rough r²SCAN relaxations of a search, in our DFT code, 8 runs (149 atoms): 99 to 1,713 s each on 4 vCPUs (AMD EPYC, Intel Xeon).", "rough r²SCAN bands, with their saddles and descents, in our DFT code, 28 runs (149 atoms): 134 to 3,129 s each on 4 vCPUs (AMD EPYC, Intel Xeon).", "r²SCAN saddle search and single point, in our DFT code, 3 runs (149 atoms): 355 to 691 s each on 8 vCPUs (Intel Xeon).", "single points in HSE06, DD-PBE0, HISS, with the search for lower states, in our DFT code, 6 runs (149 atoms): 571 to 916 s each on 16 vCPUs (AMD EPYC, Intel Xeon).", "HSE06 saddle search and single point, in our DFT code, 3 runs (149 atoms): 624 to 1,401 s each on 16 vCPUs (AMD EPYC, Intel Xeon).", "r²SCAN relaxation and single point, in our DFT code, 4 runs (149 atoms): 213 to 582 s each on 8 vCPUs (AMD EPYC, Intel Xeon).", "HSE06 relaxation and single point, in our DFT code, 3 runs (149 atoms): 389 to 484 s each on 16 vCPUs (AMD EPYC).", "the whole cell's rough r²SCAN force constants, by finite differences, in our DFT code, 5 runs (149 atoms): 154 to 195 s each on one H100.", "single points in r²SCAN, HSE06, DD-PBE0, HISS, with the search for lower states, in our DFT code, 2 runs (149 atoms): 54 to 56 s each on one H100."]}